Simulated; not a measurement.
{"reaction": "Si(CH3)4 + AlCl3 → SiCl(CH3)3 + Al(CH3)Cl2", "what": "Exchange of ligands in the gas: CH3 on Si changes places with Cl on the Al of AlCl3.", "about": "One reaction of two uncharged molecules in the gas. The first is a precursor for atomic layer or chemical vapour deposition, a fragment of one or the product of its earlier exchanges, and the other a co-reactant, etchant, by-product or radical that it may meet. Such reactions run where doses overlap, and are only analogues of those on a surface. The reaction was listed by rule, so the same pair may react faster in another way, and its molecules may never have been made. Each is taken as a monomer, though some, such as BH3 and many of Al's, dimerise. Formulas show which atoms are joined, and no multiple bonds.", "method": {"program": "PySCF 2.15.1, in Gaussian basis sets with density fitting. Elements beyond Kr have scalar-relativistic core potentials, and lighter ones no relativity.", "search": "The learned potential OrbMol-v2 searched each molecule's shapes, conformers and spins. It sought the path from random guesses with the bonds half made, and by drawing the free molecules together, and followed each saddle down on both sides. Isomers of one complex are taken to interconvert freely.", "structures": "The lowest few forms of each molecule and the lowest path's saddles were relaxed in ωB97X-D3(BJ), in def2-TZVP with def2-SVP on C and H. So were that path's intermediates, and the reactants' complex and the deepest one where the potential binds them by over 34 kJ/mol, in one whole spin. That functional also gave the harmonic vibrations (by finite differences), the dipoles, the Mayer bond orders and the Hirshfeld charges, whose free atoms are spherical, spin-restricted Hartree–Fock ones.", "energies": "Single points on those structures in def2-TZVPD, with no counterpoise correction. ωB97M-V is the main method, and each molecule has the spin that is lowest in it. Open shells are unrestricted, and so is a singlet saddle, pair's complex or molecule with a partly filled d shell, where ωB97X-D3(BJ) finds that lower. Those states were tested for stability only in that functional, from which the others start. The d⁰ molecules of Cr, Ru and Os were tested too, unless a doubt says otherwise, but are taken as open shells only where all four functionals prefer that by 8 kJ/mol or more, since exact exchange favours it. Other singlet molecules are restricted and untested. r²SCAN has no exact exchange, and usually puts barriers too low. Spin–orbit coupling is left out, but for the levels of free O, OH and halogen atoms, which are from separate first-order PBE0 runs in our DFT code.", "CCSD(T)": "On restricted Hartree–Fock orbitals with a frozen core, in def2-TZVPP, plus MP2's change on going to def2-QZVPP. It isn't extrapolated to a complete basis. Transition metals' outer s and p shells, and the d shells of Ga to Br and In to I, are correlated in these valence bases with no counterpoise correction, which overbinds their saddles and complexes (by up to 26 kJ/mol, or 39%, in a few tests in MP2).", "thermal_terms": "Ideal gases at 1 bar, of rigid rotors with unscaled harmonic vibrations, each in one conformer. The entropy of modes under about 100 cm⁻¹ is damped by Grimme's formula. All the methods share these terms.", "rates": "Transition-state theory from the free reactants over each saddle, with Eckart's tunnelling. That is in series with their meeting, as hard spheres 5 Å across, and with the products' parting, by detailed balance with such a meeting (or for a single product, with its falling apart at kT/h). They're forward rates, in the limit of high pressure, with any complex in a steady state. An error of 10 kJ/mol changes one eightfold at 300 °C. The shared entropies' error can be tenfold too, and isn't in the spread."}, "known_errors": ["Against measurements on small molecules, ωB97M-V missed three of our five marks. Its reaction enthalpies are off by 7 kJ/mol on average (8%) in 27 cases with no transition metal, which passed, and by 20 (24%) in 14 with one, which missed. Its 16 rates of abstraction are off threefold on average, which passed. Its 12 other rates are off twentyfold, and their changes between like cases by 106%, which missed. The worst are its only two of transition metals: Ti(NMe2)4 with NH3 is ten million times too slow, for no known reason, and Fe(CO)4 with H2, which changes spin, 20,000 times too fast. Its 20 activation energies are off by 7 kJ/mol (42%), which missed. In that order CCSD(T), which lacks that Ti case, is off by 6%, 16%, elevenfold, eightfold and 21%. Four more cases have no calculated rate. Nearly all the rates are of silanes and germanes, and none is of Mo, W, Ru, Rh or Ir, nor of an exchange between centres, a silylation, an addition to an oxo or a transfer of O.", "In 47 random cases with a rate, most of them small, a separate search from other random starts gave one over ten times higher in 1 (2%), by 300,000 times, and over ten times lower in 2.", "DFT refines only the potential's lowest saddle for a stage, unless that fails. "], "molecules": {"Si(CH3)4": {"spin": "singlet", "reacting_bonds": ["Si–C 1.88 Å, order 1.12"], "charges_e": ["Si +0.39"], "dipole_D": 0.0, "symmetry_number": 12}, "AlCl3": {"spin": "singlet", "reacting_bonds": ["Al–Cl 2.07 Å, order 1.27"], "charges_e": ["Al +0.54"], "dipole_D": 0.0, "symmetry_number": 6}, "SiCl(CH3)3": {"spin": "singlet", "reacting_bonds": ["Si–Cl 2.08 Å, order 1.09"], "charges_e": ["Si +0.39"], "dipole_D": 2.32, "symmetry_number": 3}, "Al(CH3)Cl2": {"spin": "singlet", "reacting_bonds": ["Al–C 1.93 Å, order 1.13"], "charges_e": ["Al +0.56"], "dipole_D": 2.13, "symmetry_number": 2}}, "reaction_enthalpy_at_298_K_kJ_mol": {"ωB97M-V": 23.2, "PW6B95-D3(BJ)": 23.3, "PBE0-D3(BJ)": 23.1, "r²SCAN-D4": 25.6, "CCSD(T)": 29.0, "range": "5.9 kJ/mol, 24% of their mean size", "signs": "agree"}, "of_which_zero_point_kJ_mol": -2.2, "reaction_entropy_at_298_K_J_mol_K": 31.0, "ωB97M-V_reaction_free_energy_at_1_bar_kJ_mol": {"100 °C": 11.9, "200 °C": 9.2, "300 °C": 6.6, "400 °C": 4.0}, "paths": [{"whole_spin": "singlet", "tries": 128, "path": "The lowest found. A lower one may exist.", "stages": [{"saddle_between": "the reactants' complex and the products' complex, by descents on the potential, whose saddle is like this one", "imaginary_mode_cm-1": "240i", "enthalpy_over_the_free_reactants_at_298_K_kJ_mol": {"ωB97M-V": 99.7, "PW6B95-D3(BJ)": 92.9, "PBE0-D3(BJ)": 96.2, "r²SCAN-D4": 100.8, "CCSD(T)": 118.2, "range": "25.3 kJ/mol, 25% of their mean size", "signs": "agree"}, "of_which_zero_point_kJ_mol": 4.2, "entropy_at_298_K_J_mol_K": -160.4, "parting": ["Si–C 2.58 Å, order 0.32", "Al–Cl 2.19 Å, order 0.82"], "forming": ["Si–Cl 2.63 Å, order 0.38", "Al–C 2.00 Å, order 0.82"], "charge_on_the_first_reactants_atoms_e": 0.22, "structure_Å": "C 0.00 0.00 0.00; H -1.08 0.24 -0.02; H 0.18 -0.15 1.07; H 0.15 -0.96 -0.51; Si 2.23 0.92 0.91; C 3.68 2.00 0.48; H 3.61 2.98 0.96; H 4.59 1.48 0.82; H 3.76 2.15 -0.61; C 2.74 -0.82 0.49; H 2.81 -0.96 -0.60; H 2.09 -1.60 0.91; H 3.76 -0.96 0.91; C 1.71 1.10 2.68; H 2.62 0.90 3.28; H 1.38 2.12 2.91; H 0.94 0.39 3.00; Al 0.33 1.48 -1.30; Cl 0.86 3.03 0.15; Cl 2.00 1.11 -2.56; Cl -1.43 1.96 -2.36"}], "lowest_complexes_found": [{"what": "the reactants' complex", "enthalpy_over_the_free_reactants_at_298_K_kJ_mol": {"ωB97M-V": -35.4, "PW6B95-D3(BJ)": -37.3, "PBE0-D3(BJ)": -40.5, "r²SCAN-D4": -36.7, "range": "5.1 kJ/mol, 14% of their mean size", "signs": "agree"}, "entropy_at_298_K_J_mol_K": -144.8, "parting": ["Si–C 1.91 Å, order 0.98", "Al–Cl 2.10 Å, order 1.19"], "forming": ["Si–Cl 5.04 Å, order 0.00", "Al–C 2.31 Å, order 0.42"], "charge_on_the_first_reactants_atoms_e": 0.27}]}], "rates": {"°C": [100, 200, 300, 400], "log10_rate_constant_cm3_per_molecule_and_s": {"ωB97M-V": [-28.8, -25.8, -23.8, -22.3], "PW6B95-D3(BJ)": [-27.9, -25.0, -23.2, -21.8], "PBE0-D3(BJ)": [-28.3, -25.4, -23.5, -22.1], "r²SCAN-D4": [-29.0, -25.9, -23.9, -22.4], "CCSD(T)": [-31.4, -27.8, -25.5, -23.8], "range": [3.5, 2.8, 2.3, 2.0]}, "ωB97M-V_log10_chance_per_collision": [-19.3, -16.3, -14.3, -12.9], "ωB97M-V_limited_at_300_°C_by": "a saddle", "ωB97M-V_tunnelling_factor_at_the_highest_saddle": [1.0, 1.0, 1.0, 1.0]}, "run_times": ["search over shapes, conformers and spins, with the learned potential OrbMol-v2, 4 runs (4 to 17 atoms): 13 to 30 s each on 4 vCPUs (AMD EPYC).", "ωB97X-D3(BJ) relaxations and vibrations, and single points in four functionals, in PySCF, 2 runs (14 to 17 atoms): 279 to 282 s each on 8 vCPUs (AMD EPYC, Intel Xeon).", "ωB97X-D3(BJ) relaxations and vibrations, and single points in four functionals, in PySCF, 2 runs (4 to 7 atoms): 68 to 96 s each on 4 vCPUs (AMD EPYC).", "search for a reaction's path, with the learned potential OrbMol-v2, 2 runs (21 atoms): 403 to 453 s each on 16 vCPUs (Intel Xeon).", "ωB97X-D3(BJ) saddle search and vibrations, and single points in four functionals, in PySCF (21 atoms): 1,101 s on 16 vCPUs (AMD EPYC).", "ωB97X-D3(BJ) relaxation of a complex, its vibrations, and single points in four functionals, in PySCF (21 atoms): 1,116 s on 16 vCPUs (AMD EPYC).", "CCSD(T) in a triple-zeta basis, and MP2 in that and a quadruple-zeta one, in PySCF (21 atoms): 6,142 s on 32 vCPUs (AMD EPYC).", "CCSD(T) in a triple-zeta basis, and MP2 in that and a quadruple-zeta one, in PySCF, 2 runs (14 to 17 atoms): 504 to 1,135 s each on 16 vCPUs (AMD EPYC).", "CCSD(T) in a triple-zeta basis, and MP2 in that and a quadruple-zeta one, in PySCF (4 atoms): 81 s on 4 vCPUs (AMD EPYC).", "CCSD(T) in a triple-zeta basis, and MP2 in that and a quadruple-zeta one, in PySCF (7 atoms): 114 s on 8 vCPUs (AMD EPYC)."]}